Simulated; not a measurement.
{"series": "Ordered monolayers: R–PO(OH)₂ → RPO₃* + H₂; bare Ni(111); 4.81 molecules per nm²", "what_changes": "the tail", "about": "These values are gathered from the members' own records, and the series may have further members that aren't given here. A pair of members is compared in the methods that have both. The methods disagree on it if two put it in opposite orders, each by more than any stated margin, and it's otherwise too close to tell if one is within that margin. Signs are counted likewise. A percentage is null where the mean size is within the margin. Agreement between methods doesn't show that they're right.", "quantities": [{"quantity": "the energy of the equation, per molecule, in eV", "methods_and_checks": ["Plane-wave PAW DFT in VASP 6.6.1, at 0 K with no vibrations. rev-vdW-DF2 relaxed the structures, and r²SCAN+rVV10, optB88-vdW and BEEF-vdW are single points on those. These calculations missed our marks against measured monolayers, as their changes of work function are off by 69 to 87%, mostly too negative, and their energies are unchecked. A second, harder search of 55 random layers found a packing over 0.1 eV lower for 3 of them, by up to 0.3 eV (16%). It moved their changes of work function, which depend strongly on the packing, by about 0.14 eV (12%) on average, and by up to 1.6 eV."], "members": [{"member": "R = phenyl", "rev-vdW-DF2": -1.12, "r²SCAN+rVV10": -1.72, "optB88-vdW": -1.39, "BEEF-vdW": -0.49}, {"member": "R = octyl", "rev-vdW-DF2": -1.3, "r²SCAN+rVV10": -1.94, "optB88-vdW": -1.71, "BEEF-vdW": -0.6}, {"member": "R = dodecyl", "rev-vdW-DF2": -1.63, "r²SCAN+rVV10": -2.28, "optB88-vdW": -2.18, "BEEF-vdW": -0.84}, {"member": "R = octadecyl", "rev-vdW-DF2": -2.14, "r²SCAN+rVV10": -2.81, "optB88-vdW": -2.91, "BEEF-vdW": -1.16}], "agreement": {"margin": 0.1, "all methods": {"on_each_member's_sign": {"agree": 4, "disagree": 0}, "on_each_pair's_order": {"agree": 6, "disagree": 0}}, "r²SCAN+rVV10 against rev-vdW-DF2": {"on_each_member's_sign": {"agree": 4, "disagree": 0}, "on_each_pair's_order": {"agree": 6, "disagree": 0}, "mean_difference": -0.64, "mean_absolute_difference_as_percent_of_the_mean_size": 41.4, "mean_absolute_difference_in_changes_between_members_as_percent_of_their_mean_size": 6.5}, "optB88-vdW against rev-vdW-DF2": {"on_each_member's_sign": {"agree": 4, "disagree": 0}, "on_each_pair's_order": {"agree": 6, "disagree": 0}, "mean_difference": -0.5, "mean_absolute_difference_as_percent_of_the_mean_size": 32.3, "mean_absolute_difference_in_changes_between_members_as_percent_of_their_mean_size": 48.4}, "BEEF-vdW against rev-vdW-DF2": {"on_each_member's_sign": {"agree": 4, "disagree": 0}, "on_each_pair's_order": {"agree": 6, "disagree": 0}, "mean_difference": 0.775, "mean_absolute_difference_as_percent_of_the_mean_size": 50.1, "mean_absolute_difference_in_changes_between_members_as_percent_of_their_mean_size": 33.6}}}, {"quantity": "the change of work function, in eV", "methods_and_checks": ["Plane-wave PAW DFT in VASP 6.6.1, at 0 K with no vibrations. rev-vdW-DF2 relaxed the structures, and r²SCAN+rVV10, optB88-vdW and BEEF-vdW are single points on those. These calculations missed our marks against measured monolayers, as their changes of work function are off by 69 to 87%, mostly too negative, and their energies are unchecked. A second, harder search of 55 random layers found a packing over 0.1 eV lower for 3 of them, by up to 0.3 eV (16%). It moved their changes of work function, which depend strongly on the packing, by about 0.14 eV (12%) on average, and by up to 1.6 eV."], "members": [{"member": "R = phenyl", "rev-vdW-DF2": -1.37, "r²SCAN+rVV10": -1.11, "optB88-vdW": -1.3, "BEEF-vdW": -1.13}, {"member": "R = octyl", "rev-vdW-DF2": -1.24, "r²SCAN+rVV10": -0.97, "optB88-vdW": -1.14, "BEEF-vdW": -0.98}, {"member": "R = dodecyl", "rev-vdW-DF2": -1.23, "r²SCAN+rVV10": -0.96, "optB88-vdW": -1.13, "BEEF-vdW": -0.98}, {"member": "R = octadecyl", "rev-vdW-DF2": -1.24, "r²SCAN+rVV10": -0.98, "optB88-vdW": -1.13, "BEEF-vdW": -0.98}], "agreement": {"margin": 0.3, "all methods": {"on_each_member's_sign": {"agree": 4, "disagree": 0}, "on_each_pair's_order": {"agree": 0, "disagree": 0, "too_close_to_tell": 6}}, "r²SCAN+rVV10 against rev-vdW-DF2": {"on_each_member's_sign": {"agree": 4, "disagree": 0}, "on_each_pair's_order": {"agree": 0, "disagree": 0, "too_close_to_tell": 6}, "mean_difference": 0.265, "mean_absolute_difference_as_percent_of_the_mean_size": 20.9, "mean_absolute_difference_in_changes_between_members_as_percent_of_their_mean_size": null}, "optB88-vdW against rev-vdW-DF2": {"on_each_member's_sign": {"agree": 4, "disagree": 0}, "on_each_pair's_order": {"agree": 0, "disagree": 0, "too_close_to_tell": 6}, "mean_difference": 0.095, "mean_absolute_difference_as_percent_of_the_mean_size": 7.5, "mean_absolute_difference_in_changes_between_members_as_percent_of_their_mean_size": null}, "BEEF-vdW against rev-vdW-DF2": {"on_each_member's_sign": {"agree": 4, "disagree": 0}, "on_each_pair's_order": {"agree": 0, "disagree": 0, "too_close_to_tell": 6}, "mean_difference": 0.253, "mean_absolute_difference_as_percent_of_the_mean_size": 19.9, "mean_absolute_difference_in_changes_between_members_as_percent_of_their_mean_size": null}}}]}